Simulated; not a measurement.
{"formula": "K3TiF8", "space_group": "Cmcm", "property": "refractive index and optical absorption", "method": {"name": "r²SCAN by independent particles, moved to HSE06's gap, without excitons, local fields, phonons or spin–orbit coupling", "program": "dft", "known_error": "We have no test on magnets, and in our tests on 54 other crystals with direct gaps over 1.2 eV, it missed the refractive index measured below the gap by 3% on average."}, "notes": ["In a magnet one shift for all transitions is crude, and those within an ion's own shell, which colour many such crystals, are missing.", "The onsets share the error of HSE06's gap. We have no test on such magnets, and in our tests on 44 magnetic insulators of 3d metals HSE06 missed the measured gap by 0.7 eV on average.", "Coordinates of k are in the reciprocal axes of the conventional cell.", "The remaining notes are on the crystal's structure and ground state.", "Where the moments lie on non-metals, the gap in r²SCAN can be far narrower than a hybrid functional's.", "r²SCAN can choose the wrong magnetic order, or give one to a crystal that really has none."], "caution": "Some of these results are doubtful; see the notes after them.", "structure": {"cell": {"a": 7.954, "b": 15.336, "c": 6.689}, "sites": [["K", "4c", 0, 0.1897, 0.25], ["K", "8g", 0.2481, 0.4189, 0.25], ["Ti", "4c", 0, 0.6666, 0.25], ["F", "8f", 0, 0.0632, 0.5045], ["F", "8f", 0, 0.3374, 0.0316], ["F", "8g", 0.166, 0.753, 0.25], ["F", "8g", 0.1687, 0.5818, 0.25]], "relaxed_in": "r²SCAN", "starting_structure": "a guess, made by putting other elements into another crystal's structure, and relaxing or resizing it with learned potentials"}, "values": {"refractive_index_at_long_wavelengths": 1.45, "electronic_permittivity": 2.11, "refractive_index_at_589_nm": 1.47, "refractive_index_at_589_nm_by_polarisation": {"along a": 1.43, "along b": 1.54, "along c": 1.42}, "birefringence_at_long_wavelengths": 0.108, "birefringence_at_589_nm": 0.123, "abbe_number": 44, "onset_of_direct_absorption_at_1_per_μm_eV": 5.18, "onset_above_band_gap_eV": 0.8, "onset_of_direct_absorption_at_10_per_μm_eV": 5.53, "direct_absorption_at_589_nm_per_μm": 0, "efficiency_of_an_ideal_solar_cell_0.5_μm_thick_by_direct_absorption_percent": 0.0}, "ground_state": {"method": "r²SCAN", "program": "dft", "energy_above_hull_meV_per_atom": 24, "magnetic_order": "ferromagnetic", "kind_of_order_is_decided_in_this_method": false}, "notes_on_the_results": {"notes": ["Every transition is moved up by 1.98 eV, which makes the least direct gap 4.38 eV, as in HSE06. That is also its band gap.", "The transition across r²SCAN's least direct gap, at the zone-boundary point k = (0, 1, 0), is forbidden or nearly so: its Kane energy 2|p|²/m is under 0.01 eV. The first transition at that point whose mean Kane energy is 1 eV or more lies 1.42 eV higher.", "Direct absorption that is under 1 per μm, but can still matter in a thick piece, begins at the least direct gap of 4.38 eV.", "Some polarisation reaches 1 per μm at 5.16 eV, but from 6.16 to 7.05 eV none does, and only at 7.08 eV do they all. By axis, it is first reached at 7.06 eV along a, 5.16 eV along b and 7.08 eV along c. In between, the strongest absorption falls back to 0.00 per μm, at 6.16 eV.", "Up to 11 eV, the mean ε₂, smoothed by 0.1 eV, has peaks of 2.8 at 5.8 eV, 4.5 at 8.2 eV, 1.1 at 9.1 eV and 3.0 at 10.8 eV.", "A weaker band lies below the main absorption, and the onset at 1 per μm may be either's.", "The remaining notes are on the crystal's structure and ground state.", "The magnetic order is undecided, since the lowest states are too close to rank with confidence.", "The gap depends on the order: in r²SCAN and on the same k-points, another state, with opposed spins and no net moment, has a gap that is 0.16 eV wider."]}, "run_times": {"this_property": ["HSE06 single point with band energies (24 atoms, 3×3×3 k-mesh, bands at 5 k-points, spin-polarised): 38 s on 16 vCPUs (Intel Xeon).", "r²SCAN single point with independent-particle optics (24 atoms, 90 k-points, 188 bands, k·p interpolation between the k-points, spin-polarised): 81 s on 16 vCPUs (Intel Xeon).", "r²SCAN single point with independent-particle optics (24 atoms, 90 k-points, 1 k-point for the optics, 47 empty bands, spin-polarised): 52 s on 16 vCPUs (Intel Xeon).", "Together these used 46 vCPU-minutes."]}}